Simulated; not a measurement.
{"formula": "LiBa3OsO6", "space_group": "R-3c", "property": "magnetic ground state among collinear orders", "method": {"name": "r²SCAN", "program": "dft", "known_error": "On insulators without a U in our tests, it told rightly whether a magnet has a net moment or is an antiferromagnet in 124 of 135, missed measured ordered moments by 0.4 μB on average, and gave an order to 9 of 22 that really have none. Its competing phases and elements may have used any of our builds. Put on one zero, their energies agreed within 0.13 meV per atom in nine of ten, but about one magnetic run in fifty ended in another state."}, "notes": ["The moments are spins alone, and a site's is that within a sphere whose radius is about 0.4 of its atom's shortest bond. That holds only a third to three quarters of a 4d or 5d ion's spin.", "The values with spin–orbit coupling rest on a further run, with no atom moved and the spins started along c. All the others leave it out.", "With spin–orbit coupling a gap in r²SCAN is usually too narrow, so it needn't be nearer the real one than the gap without.", "The magnetic orders were compared without spin–orbit coupling, which is strong on Os, and can change which is lowest."], "caution": "Some of these results are doubtful; see the notes after them.", "structure": {"cell": {"a": 10.186, "c": 11.483}, "sites": [["Li", "6a", 0, 0, 0.25], ["Ba", "18e", 0.3552, 0, 0.25], ["Os", "6b", 0, 0, 0], ["O", "36f", 0.0168, 0.1636, 0.3961]], "relaxed_in": "r²SCAN", "starting_structure": "a guess, made by putting other elements into another crystal's structure, and relaxing or resizing it with learned potentials"}, "values": {"magnetic_order": "antiferromagnetic", "kind_of_order_is_decided_in_this_method": true, "net_moment_μB_per_formula_unit": 0.0, "site_moments_μB": {"Os": [1.35, -1.35], "O": [0.11, -0.11]}, "with_spin_orbit": {"sizes_of_spin_moments_μB": {"Os": 1.31}}, "without_it_on_the_same_k_points": {"sizes_of_spin_moments_μB": {"Os": 1.35}}, "list_of_orders": [{"order": "the ground state's order (spins opposed in all of the Os–Os pairs at 5.74 Å, all at 6.18 Å and none at 7.02 Å)", "energy_meV_per_magnetic_atom": -31}, {"order": "spins opposed in all of the Os–Os pairs at 5.74 Å, 1/3 at 6.18 Å and 2/3 at 7.02 Å", "energy_meV_per_magnetic_atom": -25}, {"order": "spins opposed in half of the Os–Os pairs at 5.74 Å, half at 6.18 Å and 1/3 at 7.02 Å", "energy_meV_per_magnetic_atom": -16.0}, {"order": "spins opposed in half of the Os–Os pairs at 5.74 Å, half at 6.18 Å and all at 7.02 Å", "energy_meV_per_magnetic_atom": -16.0}, {"order": "parallel spins", "energy_meV_per_magnetic_atom": 0}]}, "ground_state": {"method": "r²SCAN", "program": "dft", "energy_above_hull_meV_per_atom": 0}, "notes_on_the_results": {"notes": ["By their coarse meshes of k-points, the list's energies can be several meV off.", "Spins are opposed in all of the Os–Os pairs at 5.74 Å and in all at 6.18 Å. The spins form alternating (101) layers, 3.5 Å apart.", "This is the lowest state found from seven collinear starts. The list's distances and energies, per Os, are from rougher runs with fewer k-points, on the structure relaxed from parallel spins. With the full k-points, and relaxed only where that promised a gain, this state lies 31 meV per Os below parallel spins. Relaxing this order promised next to no gain, so its structure is the one to which the parallel start relaxed. The list leaves out further states, from −6.5 up.", "Without a U, the gap in r²SCAN of a compound with moments on an open d shell can be several times too narrow."]}}